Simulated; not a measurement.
{"material": "P4₂/mnm NiF₂(100) on R-3m CuCrO₂(1-102)", "family": "junctions of semiconductors and insulators", "design": {"substrate": "CuCrO2", "film": "NiF2", "fit": 1}, "method": "One abrupt interface between two stoichiometric slabs in vacuum, at 0 K, with the film strained to the substrate. Indices are on the axes of each space group's standard setting. Each crystal was relaxed beforehand in r²SCAN+rVV10 in VASP. The learned potential PET-MAD ranked its faces and endings, and with D3 chose the arrangement, and but for magnetic metals and some other magnets set the film's thinning and inner displacements and each slab's far face, which DFT holds as they are. r²SCAN+rVV10 in our DFT code (PAW, 480 eV, dipole correction) relaxed up to 6 Å on each side of the interface, and the same atoms of each slab alone, for up to three pairs of endings. The values are those of the pair with the highest work of separation less the cost of its two cuts, which is the potential's less what the bare slabs gain in DFT. Band edges are those of the unstrained bulk crystals in HSE06, plus any spin–orbit shift from r²SCAN in VASP, lined up by the atoms' potentials in each slab's middle, and followed to the interface along any field there.", "check_against_measurements": {"summary": "The valence offsets were compared with published measurements on 103 pairs, whatever face was measured, and the conduction offsets on 40, many of them derived from measured gaps. They were 0.91 and 0.93 eV off (root mean square). Half of the valence offsets were within 0.38 eV, but 19 missed by over 1 eV, and the worst by 3.9 eV. Sorted afterwards, those with a face that is said to be made neutral by a partly filled plane, or with a warning of a field, did no better than predicting no change, and those with a gap of over 6 eV were about 1.2 eV off. The work and the dipole are unchecked. About a fifth of the library was added after this comparison: most of its magnets, ordered alloys and semimetals, every crystal of over 24 atoms, and those with Pr, Nd or a noble gas.", "properties": {"valence offset": {"bar": "missed, with a mean error in a change of 0.92 eV, against a bar of 0.35 and 1.76 for predicting no change", "least_change_taken_as_resolved": "0.95 eV"}, "conduction offset": {"bar": "missed, with a mean error in a change of 0.70 eV, against a bar of 0.35 and 1.42 for predicting no change", "least_change_taken_as_resolved": "0.95 eV"}}}, "warnings": ["HSE06 can miss a magnet's gap by over 1 eV. It makes those of iron(III)'s and chromium(III)'s oxides too wide, and those of manganese(II)'s compounds too narrow.", "Only one relative direction of the two magnets' spins was tried.", "Nothing tests how far the two crystals would react in time, or whether this interface could be grown. Other faces, endings or oxygen contents can give very different values."], "substrate": {"formula": "CuCrO2", "space_group": "R-3m", "lattice_lengths_A": [2.933, 2.933, 17.195], "face": "(1-102)", "cells_in_the_ending": 1, "outer_planes_before_relaxing": "O, CuCr at 0.5 Å, O at 1.0 Å, O at 2.4 Å", "on_the_relaxed_bare_face": "each element's outermost atom lies at a depth of 0.0 Å for O, 0.5 Å for Cr and 0.5 Å for Cu", "space_group_note": "The group is that without the spins. The cell was relaxed in a magnetic order of lower symmetry.", "hse06_gap_eV": 3.26, "r2scan_rvv10_gap_without_spin_orbit_coupling_eV": 1.89, "spin_orbit_coupling_included": false, "bare_ionisation_energy_eV": 5.76, "bare_electron_affinity_eV": 2.5}, "film": {"formula": "NiF2", "space_group": "P4_2/mnm", "lattice_lengths_A": [4.618, 4.618, 3.058], "face": "(100)", "cells_in_the_ending": 1, "outer_planes_before_relaxing": "F, Ni at 0.9 Å, F at 1.8 Å, F at 2.3 Å", "on_the_relaxed_bare_face": "each element's outermost atom lies at a depth of 0.0 Å for F and 0.9 Å for Ni", "space_group_note": "The group is that without the spins. The cell was relaxed in a magnetic order of lower symmetry.", "note": "The lattice lengths are the unstrained crystal's, and the bare levels the strained film's.", "hse06_gap_eV": 5.99, "r2scan_rvv10_gap_without_spin_orbit_coupling_eV": 3.04, "spin_orbit_coupling_included": false, "bare_ionisation_energy_eV": 9.44, "bare_electron_affinity_eV": 3.45}, "fit": "4 cells of NiF₂(100) on 3 of CuCrO₂(1-102), with [001] along [1-10-1], in 53.1 Å² and 192 atoms; the film is strained by −2.5% and −3.6% in the plane and +3.4% along its normal", "values": {"valence_offset_eV": -2.59, "conduction_offset_eV": 0.14, "work_of_separation_J_per_m2": 1.04, "shortest_distance_across_A": 1.99, "interface_dipole_eV": 1.09, "alignment": "between types I and II, as the two conduction edges are nearly level"}, "standard_errors": {}, "definitions": {"valence_offset_eV": "The film's valence edge less the substrate's.", "conduction_offset_eV": "The film's conduction edge less the substrate's.", "work_of_separation_J_per_m2": "The energy to part the interface into two relaxed slabs, with the film still strained.", "shortest_distance_across_A": "The shortest distance between an atom of the substrate and one of the film.", "interface_dipole_eV": "How far joining raises the film's levels against the substrate's, from where a common vacuum level puts them."}, "search": ["the learned potential PET-MAD, with D3's dispersion, relaxed 32 placings, and has a work of separation of 0.73 J/m² for this one", "CuCrO₂ ends, before relaxing and in one cell of its face, in O, CuCr at 0.5 Å, O at 1.0 Å, O at 2.4 Å", "NiF₂ ends, before relaxing and in one cell of its face, in F, Ni at 0.9 Å, F at 1.8 Å, F at 2.3 Å", "the potential has no spin, and was given Ga in place of Cr and Mg in place of Ni"], "other_endings": [], "bonding": "shortest distance across 1.99 Å (F–Cr, the film's atom first); contacts within 1.17 times their covalent radii and 0.7 Å of both atoms' shortest: F–Cr 3.8 per nm² at 1.99–2.01 Å, Ni–O 3.8 per nm² at 2.04–2.18 Å", "magnetism": ["bulk CuCrO₂ is antiferromagnetic, with 2.8 µB on Cr, which came lowest from 4 collinear starts in VASP's r²SCAN before it was relaxed, though another nearly ties with it; longer and non-collinear orders weren't tried, and the real crystal's may differ", "in our DFT code's spheres, which differ from VASP's, its magnetic atoms nearest the interface have 2.3 to 2.4 µB on Cr, against 2.4 µB on Cr at the bare face; inside the slab they have 2.4 µB on Cr", "CuCrO₂'s cells are counted as magnetic ones, and its slab's moments needn't cancel", "CuCrO₂'s edges leave out spin–orbit coupling", "bulk NiF₂ is antiferromagnetic, with 1.7 µB on Ni, which came lowest from 7 collinear starts in VASP's r²SCAN before it was relaxed, by 14 meV for each magnetic atom; longer and non-collinear orders weren't tried, and the real crystal's may differ", "in our DFT code's spheres, which differ from VASP's, its magnetic atoms nearest the interface have 1.6 to 1.7 µB on Ni, against 1.7 µB on Ni at the bare face; inside the slab they have 1.7 µB on Ni", "NiF₂'s cells are counted as magnetic ones, and its slab's moments needn't cancel", "with spins started as in the bulk, the joined cell has 0.0 µB, and its parts 0.0"], "moments_of_the_structures_atoms_bohr_magnetons": [-0.01, 0.01, -2.32, -0.01, 0.01, 2.39, -0.01, 0.0, -0.0, 0.02, -2.4, -0.0, 0.0, 2.4, -0.02, 0.0, -0.0, 0.02, -2.4, -0.0, 0.0, 2.4, -0.01, 0.0, -0.01, 0.02, -2.38, -0.0, 0.02, 2.44, 0.03, 0.04, -0.01, 0.01, -2.32, -0.01, 0.01, 2.39, -0.01, 0.0, -0.0, 0.02, -2.4, -0.0, 0.0, 2.4, -0.02, 0.0, -0.0, 0.02, -2.4, -0.0, 0.0, 2.39, -0.02, 0.0, -0.0, 0.02, -2.37, -0.01, 0.01, 2.28, -0.02, 0.01, -0.01, 0.01, -2.32, -0.01, 0.01, 2.39, -0.01, 0.0, -0.0, 0.02, -2.4, -0.0, 0.0, 2.4, -0.02, 0.0, -0.0, 0.02, -2.4, -0.0, 0.0, 2.4, -0.01, 0.0, -0.0, 0.02, -2.39, -0.0, 0.01, 2.35, 0.01, 0.06, -0.09, -1.66, -0.02, 0.03, 1.69, 0.04, -0.04, -1.69, -0.04, 0.04, 1.69, 0.04, -0.04, -1.69, -0.04, 0.04, 1.69, 0.04, -0.04, -1.7, -0.02, 0.04, 1.63, 0.09, -0.09, -1.66, -0.02, 0.03, 1.69, 0.04, -0.04, -1.69, -0.04, 0.04, 1.69, 0.04, -0.04, -1.69, -0.04, 0.04, 1.69, 0.04, -0.04, -1.68, -0.02, 0.03, 1.64, 0.09, -0.09, -1.66, -0.02, 0.03, 1.69, 0.04, -0.04, -1.69, -0.04, 0.04, 1.69, 0.04, -0.04, -1.69, -0.04, 0.04, 1.69, 0.03, -0.04, -1.69, -0.05, 0.03, 1.68, 0.07, -0.09, -1.66, -0.02, 0.03, 1.69, 0.04, -0.04, -1.69, -0.04, 0.04, 1.69, 0.04, -0.04, -1.69, -0.03, 0.04, 1.69, 0.04, -0.04, -1.68, -0.04, 0.02, 1.68, 0.07], "structure": {"cell_A": [[0.0, 5.962, 0.0], [-8.908, 0.0, 0.0], [0.0, 0.0, 51.2]], "symbols": "O Cu Cr O O Cr Cu O O Cu Cr O O Cr Cu O O Cu Cr O O Cr Cu O O Cu Cr O O Cr Cu O O Cu Cr O O Cr Cu O O Cu Cr O O Cr Cu O O Cu Cr O O Cr Cu O O Cu Cr O O Cr Cu O O Cu Cr O O Cr Cu O O Cu Cr O O Cr Cu O O Cu Cr O O Cr Cu O O Cu Cr O O Cr Cu O F Ni F F Ni F F Ni F F Ni F F Ni F F Ni F F Ni F F Ni F F Ni F F Ni F F Ni F F Ni F F Ni F F Ni F F Ni F F Ni F F Ni F F Ni F F Ni F F Ni F F Ni F F Ni F F Ni F F Ni F F Ni F F Ni F F Ni F F Ni F F Ni F F Ni F F Ni F F Ni F", "substrate_atoms": 96, "positions_from_the_learned_potential_A": [[-5.94, 3.9, 6.58], [-5.94, 5.67, 7.15], [-4.45, 2.9, 7.17], [-5.94, 1.53, 7.54], [-4.45, 3.15, 9.08], [-5.94, 1.93, 9.52], [-4.45, 4.93, 9.58], [-4.45, 0.74, 10.06], [-5.94, 2.41, 11.47], [-5.94, 4.18, 11.98], [-4.45, 1.2, 11.98], [-5.94, 5.95, 12.5], [-4.45, 1.72, 13.9], [-5.94, 0.5, 14.42], [-4.45, 3.48, 14.42], [-4.45, 5.25, 14.93], [-5.94, 1.02, 16.33], [-5.94, 2.79, 16.85], [-4.45, 5.77, 16.85], [-5.94, 4.55, 17.36], [-4.45, 0.32, 18.76], [-5.94, 5.07, 19.28], [-4.45, 2.09, 19.28], [-4.47, 3.87, 19.8], [-5.94, 5.55, 21.22], [-5.95, 1.35, 21.79], [-4.48, 4.34, 21.74], [-5.94, 3.13, 22.3], [-4.43, 4.77, 23.72], [-5.95, 3.51, 24.26], [-4.36, 0.65, 24.05], [-4.36, 2.4, 24.74], [-2.97, 3.9, 6.58], [-2.97, 5.67, 7.15], [-1.48, 2.9, 7.17], [-2.97, 1.53, 7.54], [-1.48, 3.15, 9.08], [-2.97, 1.93, 9.52], [-1.48, 4.93, 9.58], [-1.49, 0.74, 10.06], [-2.97, 2.41, 11.47], [-2.97, 4.18, 11.98], [-1.48, 1.2, 11.98], [-2.97, 5.95, 12.5], [-1.48, 1.72, 13.9], [-2.97, 0.5, 14.42], [-1.48, 3.48, 14.42], [-1.48, 5.25, 14.93], [-2.97, 1.02, 16.33], [-2.97, 2.79, 16.85], [-1.48, 5.77, 16.85], [-2.97, 4.55, 17.36], [-1.48, 0.32, 18.76], [-2.97, 5.07, 19.28], [-1.48, 2.09, 19.28], [-1.48, 3.87, 19.79], [-2.98, 5.53, 21.19], [-2.98, 1.34, 21.68], [-1.47, 4.35, 21.71], [-2.99, 3.13, 22.12], [-1.51, 4.78, 23.63], [-2.95, 3.44, 24.01], [-1.56, 0.64, 23.99], [-1.53, 2.39, 24.54], [-8.91, 3.9, 6.58], [-8.91, 5.67, 7.15], [-7.42, 2.9, 7.17], [-0.0, 1.53, 7.54], [-7.42, 3.15, 9.08], [-0.0, 1.93, 9.52], [-7.42, 4.93, 9.58], [-7.42, 0.74, 10.06], [0.0, 2.41, 11.47], [0.0, 4.18, 11.98], [-7.42, 1.2, 11.98], [0.0, 5.95, 12.5], [-7.42, 1.72, 13.9], [0.0, 0.5, 14.42], [-7.42, 3.48, 14.42], [-7.42, 5.25, 14.93], [0.0, 1.02, 16.33], [0.0, 2.79, 16.85], [-7.42, 5.77, 16.85], [0.0, 4.55, 17.36], [-7.42, 0.32, 18.76], [0.0, 5.07, 19.28], [-7.42, 2.09, 19.28], [-7.41, 3.87, 19.82], [-8.89, 5.55, 21.2], [-8.88, 1.36, 21.74], [-7.41, 4.35, 21.77], [-8.89, 3.14, 22.21], [-7.41, 4.8, 23.75], [-0.03, 3.51, 24.14], [-7.41, 0.68, 24.13], [-7.46, 2.43, 24.84], [-2.75, 5.3, 44.62], [-2.1, 0.83, 43.65], [-1.02, 5.3, 42.83], [-3.3, 0.83, 42.12], [-8.73, 5.3, 41.26], [-0.78, 0.83, 40.39], [-3.0, 5.3, 39.78], [-2.06, 0.83, 38.9], [-1.15, 5.3, 37.98], [-3.38, 0.83, 37.43], [-8.74, 5.3, 36.51], [-0.74, 0.83, 35.59], [-2.97, 5.3, 35.05], [-2.06, 0.83, 34.13], [-1.15, 5.3, 33.2], [-3.38, 0.83, 32.66], [-8.74, 5.3, 31.74], [-0.78, 0.84, 30.8], [-3.05, 5.3, 30.14], [-2.07, 0.85, 29.27], [-1.14, 5.29, 28.47], [-3.31, 0.85, 27.63], [-4.48, 5.32, 27.14], [-0.32, 0.66, 26.07], [-7.21, 5.3, 44.62], [-6.56, 0.83, 43.65], [-5.47, 5.3, 42.83], [-7.75, 0.83, 42.12], [-4.28, 5.3, 41.26], [-5.23, 0.83, 40.39], [-7.45, 5.3, 39.78], [-6.51, 0.83, 38.9], [-5.6, 5.3, 37.98], [-7.83, 0.83, 37.43], [-4.29, 5.3, 36.51], [-5.19, 0.83, 35.59], [-7.42, 5.3, 35.05], [-6.51, 0.83, 34.13], [-5.6, 5.3, 33.2], [-7.83, 0.83, 32.66], [-4.29, 5.3, 31.74], [-5.21, 0.84, 30.9], [-7.47, 5.31, 30.27], [-6.47, 0.86, 29.46], [-5.51, 5.28, 28.71], [-7.69, 0.89, 27.98], [-8.59, 5.32, 27.25], [-5.53, 0.71, 26.35], [-2.75, 2.32, 44.62], [-2.1, 3.81, 43.65], [-1.02, 2.32, 42.83], [-3.3, 3.81, 42.12], [-8.73, 2.32, 41.26], [-0.78, 3.81, 40.39], [-3.0, 2.32, 39.78], [-2.06, 3.81, 38.9], [-1.15, 2.32, 37.98], [-3.38, 3.81, 37.43], [-8.74, 2.32, 36.51], [-0.74, 3.81, 35.59], [-2.97, 2.32, 35.05], [-2.06, 3.81, 34.13], [-1.15, 2.32, 33.2], [-3.38, 3.81, 32.66], [-8.74, 2.32, 31.74], [-0.78, 3.8, 30.8], [-3.04, 2.32, 30.15], [-2.08, 3.79, 29.28], [-1.11, 2.33, 28.33], [-3.34, 3.8, 27.56], [-4.51, 2.3, 26.82], [-0.31, 3.99, 26.05], [-7.21, 2.32, 44.62], [-6.56, 3.81, 43.65], [-5.47, 2.32, 42.83], [-7.75, 3.81, 42.12], [-4.28, 2.32, 41.26], [-5.23, 3.81, 40.39], [-7.45, 2.32, 39.78], [-6.51, 3.81, 38.9], [-5.6, 2.32, 37.98], [-7.83, 3.81, 37.43], [-4.29, 2.32, 36.51], [-5.19, 3.81, 35.59], [-7.42, 2.32, 35.05], [-6.51, 3.81, 34.13], [-5.6, 2.32, 33.2], [-7.83, 3.81, 32.66], [-4.29, 2.32, 31.74], [-5.22, 3.8, 30.91], [-7.43, 2.32, 30.31], [-6.49, 3.79, 29.47], [-5.49, 2.35, 28.55], [-7.69, 3.76, 27.94], [-8.56, 2.29, 26.84], [-5.59, 4.0, 26.23]], "relaxed_positions_A": [[-5.94, 3.9, 6.58], [-5.94, 5.67, 7.15], [-4.45, 2.9, 7.17], [-5.94, 1.53, 7.54], [-4.45, 3.15, 9.08], [-5.94, 1.93, 9.52], [-4.45, 4.93, 9.58], [-4.45, 0.74, 10.06], [-5.94, 2.41, 11.47], [-5.94, 4.18, 11.98], [-4.45, 1.2, 11.98], [-5.94, 5.95, 12.5], [-4.45, 1.72, 13.9], [-5.94, 0.5, 14.42], [-4.45, 3.48, 14.42], [-4.45, 5.25, 14.93], [-5.94, 1.02, 16.33], [-5.94, 2.79, 16.85], [-4.45, 5.77, 16.85], [-5.94, 4.55, 17.36], [-4.45, 0.32, 18.76], [-5.94, 5.07, 19.28], [-4.45, 2.09, 19.28], [-4.47, 3.86, 19.81], [-5.95, 5.57, 21.22], [-5.96, 1.36, 21.8], [-4.48, 4.35, 21.74], [-5.95, 3.13, 22.32], [-4.48, 4.79, 23.69], [-5.95, 3.55, 24.25], [-4.39, 0.63, 24.09], [-4.36, 2.38, 24.73], [-2.97, 3.9, 6.58], [-2.97, 5.67, 7.15], [-1.48, 2.9, 7.17], [-2.97, 1.53, 7.54], [-1.48, 3.15, 9.08], [-2.97, 1.93, 9.52], [-1.48, 4.93, 9.58], [-1.49, 0.74, 10.06], [-2.97, 2.41, 11.47], [-2.97, 4.18, 11.98], [-1.48, 1.2, 11.98], [-2.97, 5.95, 12.5], [-1.48, 1.72, 13.9], [-2.97, 0.5, 14.42], [-1.48, 3.48, 14.42], [-1.48, 5.25, 14.93], [-2.97, 1.02, 16.33], [-2.97, 2.79, 16.85], [-1.48, 5.77, 16.85], [-2.97, 4.55, 17.36], [-1.48, 0.32, 18.76], [-2.97, 5.07, 19.28], [-1.48, 2.09, 19.28], [-1.48, 3.85, 19.77], [-2.98, 5.54, 21.2], [-2.98, 1.33, 21.72], [-1.48, 4.33, 21.69], [-3.0, 3.12, 22.16], [-1.5, 4.79, 23.59], [-2.94, 3.5, 24.02], [-1.54, 0.63, 23.94], [-1.53, 2.37, 24.41], [-8.91, 3.9, 6.58], [-8.91, 5.67, 7.15], [-7.42, 2.9, 7.17], [-0.0, 1.53, 7.54], [-7.42, 3.15, 9.08], [-0.0, 1.93, 9.52], [-7.42, 4.93, 9.58], [-7.42, 0.74, 10.06], [0.0, 2.41, 11.47], [0.0, 4.18, 11.98], [-7.42, 1.2, 11.98], [0.0, 5.95, 12.5], [-7.42, 1.72, 13.9], [0.0, 0.5, 14.42], [-7.42, 3.48, 14.42], [-7.42, 5.25, 14.93], [0.0, 1.02, 16.33], [0.0, 2.79, 16.85], [-7.42, 5.77, 16.85], [0.0, 4.55, 17.36], [-7.42, 0.32, 18.76], [0.0, 5.07, 19.28], [-7.42, 2.09, 19.28], [-7.42, 3.86, 19.82], [-8.91, 5.55, 21.21], [-8.89, 1.35, 21.73], [-7.42, 4.35, 21.76], [-8.89, 3.12, 22.2], [-7.42, 4.81, 23.73], [-0.05, 3.53, 24.11], [-7.42, 0.67, 24.15], [-7.49, 2.4, 24.84], [-2.73, 5.3, 44.62], [-2.08, 0.83, 43.65], [-0.99, 5.3, 42.83], [-3.27, 0.83, 42.12], [-8.71, 5.3, 41.27], [-0.75, 0.83, 40.39], [-2.97, 5.3, 39.78], [-2.03, 0.83, 38.9], [-1.13, 5.3, 37.98], [-3.35, 0.83, 37.44], [-8.71, 5.3, 36.51], [-0.71, 0.83, 35.59], [-2.94, 5.3, 35.05], [-2.03, 0.83, 34.13], [-1.13, 5.3, 33.21], [-3.35, 0.83, 32.66], [-8.71, 5.3, 31.74], [-0.79, 0.83, 30.81], [-3.03, 5.3, 30.13], [-2.05, 0.86, 29.22], [-1.08, 5.29, 28.43], [-3.29, 0.87, 27.58], [-4.43, 5.35, 26.96], [-0.48, 0.71, 26.07], [-7.18, 5.3, 44.62], [-6.53, 0.83, 43.65], [-5.45, 5.3, 42.83], [-7.73, 0.83, 42.12], [-4.25, 5.3, 41.27], [-5.21, 0.83, 40.39], [-7.43, 5.3, 39.78], [-6.49, 0.83, 38.9], [-5.58, 5.3, 37.98], [-7.81, 0.83, 37.44], [-4.26, 5.3, 36.51], [-5.17, 0.83, 35.59], [-7.4, 5.3, 35.05], [-6.49, 0.83, 34.13], [-5.58, 5.3, 33.21], [-7.81, 0.83, 32.66], [-4.26, 5.3, 31.74], [-5.22, 0.83, 30.92], [-7.45, 5.3, 30.24], [-6.43, 0.84, 29.4], [-5.42, 5.28, 28.63], [-7.69, 0.9, 27.93], [-8.54, 5.33, 27.11], [-5.62, 0.74, 26.34], [-2.73, 2.32, 44.62], [-2.08, 3.81, 43.65], [-0.99, 2.32, 42.83], [-3.27, 3.81, 42.12], [-8.71, 2.32, 41.27], [-0.75, 3.81, 40.39], [-2.97, 2.32, 39.78], [-2.03, 3.81, 38.9], [-1.13, 2.32, 37.98], [-3.35, 3.81, 37.44], [-8.71, 2.32, 36.51], [-0.71, 3.81, 35.59], [-2.94, 2.32, 35.05], [-2.03, 3.81, 34.13], [-1.13, 2.32, 33.21], [-3.35, 3.81, 32.66], [-8.71, 2.32, 31.74], [-0.79, 3.81, 30.81], [-3.03, 2.33, 30.14], [-2.06, 3.79, 29.22], [-1.05, 2.34, 28.33], [-3.3, 3.82, 27.5], [-4.52, 2.32, 26.76], [-0.42, 3.96, 26.02], [-7.18, 2.32, 44.62], [-6.53, 3.81, 43.65], [-5.45, 2.32, 42.83], [-7.73, 3.81, 42.12], [-4.25, 2.32, 41.27], [-5.21, 3.81, 40.39], [-7.43, 2.32, 39.78], [-6.49, 3.81, 38.9], [-5.58, 2.32, 37.98], [-7.81, 3.81, 37.44], [-4.26, 2.32, 36.51], [-5.17, 3.81, 35.59], [-7.4, 2.32, 35.05], [-6.49, 3.81, 34.13], [-5.58, 2.32, 33.21], [-7.81, 3.81, 32.66], [-4.26, 2.32, 31.74], [-5.23, 3.81, 30.92], [-7.42, 2.32, 30.27], [-6.45, 3.79, 29.41], [-5.4, 2.34, 28.56], [-7.67, 3.77, 27.88], [-8.5, 2.3, 26.77], [-5.66, 3.99, 26.19]], "largest_force_eV_per_A": 0.073}, "run_times": ["structure search with the learned potential PET-MAD and D3 (192 atoms): 525 s on 16 vCPUs (AMD EPYC).", "r²SCAN+rVV10 potentials and edges of a bulk crystal in our DFT code, 2 runs (6 to 8 atoms): 6 to 12 s each on 16 vCPUs (AMD EPYC).", "HSE06 band edges of a bulk crystal in our DFT code, 2 runs (6 to 8 atoms): 13 to 16 s each on 16 vCPUs (AMD EPYC, Intel Xeon).", "r²SCAN+rVV10 relaxation of a slab in our DFT code, 3 runs (96 to 192 atoms): 172 to 3,662 s each on 16 vCPUs (AMD EPYC, Intel Xeon).", "r²SCAN+rVV10 single point of a slab in our DFT code (192 atoms): 736 s on 60 vCPUs (Intel Xeon).", "r²SCAN+rVV10 single point of a slab in our DFT code, 2 runs (96 atoms): 84 to 166 s each on 16 vCPUs (AMD EPYC, Intel Xeon)."]}